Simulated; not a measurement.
{"material": "R-3m MgCN₂(01-12) on C2/m HgCdO₂(100)", "family": "junctions of semiconductors and insulators", "design": {"substrate": "HgCdO2", "film": "MgCN2", "fit": 1}, "method": "One abrupt interface between two stoichiometric slabs in vacuum, at 0 K, with the film strained to the substrate. Indices are on the axes of each space group's standard setting. Each crystal was relaxed beforehand in r²SCAN+rVV10 in VASP. The learned potential PET-MAD ranked its faces and endings, and with D3 chose the arrangement, and but for magnetic metals and some other magnets set the film's thinning and inner displacements and each slab's far face, which DFT holds as they are. r²SCAN+rVV10 in our DFT code (PAW, 480 eV, dipole correction) relaxed up to 6 Å on each side of the interface, and the same atoms of each slab alone, for up to three pairs of endings. The values are those of the pair with the highest work of separation less the cost of its two cuts, which is the potential's less what the bare slabs gain in DFT. Band edges are those of the unstrained bulk crystals in HSE06, plus any spin–orbit shift from r²SCAN in VASP, lined up by the atoms' potentials in each slab's middle, and followed to the interface along any field there.", "check_against_measurements": {"summary": "The valence offsets were compared with published measurements on 103 pairs, whatever face was measured, and the conduction offsets on 40, many of them derived from measured gaps. They were 0.91 and 0.93 eV off (root mean square). Half of the valence offsets were within 0.38 eV, but 19 missed by over 1 eV, and the worst by 3.9 eV. Sorted afterwards, those with a face that is said to be made neutral by a partly filled plane, or with a warning of a field, did no better than predicting no change, and those with a gap of over 6 eV were about 1.2 eV off. The work and the dipole are unchecked. About a fifth of the library was added after this comparison: most of its magnets, ordered alloys and semimetals, every crystal of over 24 atoms, and those with Pr, Nd or a noble gas.", "properties": {"valence offset": {"bar": "missed, with a mean error in a change of 0.92 eV, against a bar of 0.35 and 1.76 for predicting no change", "least_change_taken_as_resolved": "0.95 eV"}, "conduction offset": {"bar": "missed, with a mean error in a change of 0.70 eV, against a bar of 0.35 and 1.42 for predicting no change", "least_change_taken_as_resolved": "0.95 eV"}}}, "known_limit": "Our DFT code often warns that a k-mesh, which is shifted off Γ, lacks the crystal's symmetry. For 107 bulk crystals with that warning, the HSE06 gaps were within 0.1 eV of VASP's. Its effect on the slabs is untested.", "warnings": ["Nothing tests how far the two crystals would react in time, or whether this interface could be grown. Other faces, endings or oxygen contents can give very different values."], "substrate": {"formula": "HgCdO2", "space_group": "C2/m", "lattice_lengths_A": [6.019, 3.463, 6.466], "face": "(100)", "cells_in_the_ending": 1, "outer_planes_before_relaxing": "O, HgCd at 0.7 Å, O at 1.4 Å, O at 2.9 Å", "on_the_relaxed_bare_face": "each element's outermost atom lies at a depth of 0.0 Å for O, 0.5 Å for Hg and 0.6 Å for Cd", "hse06_gap_eV": 1.85, "r2scan_rvv10_gap_without_spin_orbit_coupling_eV": 0.79, "spin_orbit_coupling_included": true, "bare_ionisation_energy_eV": 6.46, "bare_electron_affinity_eV": 4.61}, "film": {"formula": "MgCN2", "space_group": "R-3m", "lattice_lengths_A": [3.243, 3.243, 14.116], "face": "(01-12)", "cells_in_the_ending": 1, "outer_planes_before_relaxing": "N, MgC at 0.5 Å, N at 0.9 Å, N at 2.6 Å", "on_the_relaxed_bare_face": "each element's outermost atom lies at a depth of 0.0 Å for N, 0.3 Å for C and 0.4 Å for Mg", "note": "The lattice lengths are the unstrained crystal's, and the bare levels the strained film's.", "hse06_gap_eV": 5.03, "r2scan_rvv10_gap_without_spin_orbit_coupling_eV": 4.21, "spin_orbit_coupling_included": false, "bare_ionisation_energy_eV": 6.1, "bare_electron_affinity_eV": 1.07}, "fit": "4 cells of MgCN₂(01-12) on 3 of HgCdO₂(100), with [2-1-10] along [001], in 67.2 Å² and 208 atoms; the film is strained by +2.6% and −0.3% in the plane and −0.7% along its normal", "values": {"valence_offset_eV": 0.44, "conduction_offset_eV": 3.61, "work_of_separation_J_per_m2": 0.75, "shortest_distance_across_A": 2.08, "interface_dipole_eV": 0.08, "alignment": "staggered (type II), with the lower conduction edge in HgCdO₂ and the higher valence edge in MgCN₂"}, "standard_errors": {}, "definitions": {"valence_offset_eV": "The film's valence edge less the substrate's.", "conduction_offset_eV": "The film's conduction edge less the substrate's.", "work_of_separation_J_per_m2": "The energy to part the interface into two relaxed slabs, with the film still strained.", "shortest_distance_across_A": "The shortest distance between an atom of the substrate and one of the film.", "interface_dipole_eV": "How far joining raises the film's levels against the substrate's, from where a common vacuum level puts them."}, "search": ["the learned potential PET-MAD, with D3's dispersion, relaxed 32 placings, and has a work of separation of 0.70 J/m² for this one", "HgCdO₂ ends, before relaxing and in one cell of its face, in O, HgCd at 0.7 Å, O at 1.4 Å, O at 2.9 Å", "MgCN₂ ends, before relaxing and in one cell of its face, in N, MgC at 0.5 Å, N at 0.9 Å, N at 2.6 Å"], "other_endings": [], "bonding": "shortest distance across 2.08 Å (Mg–O, the film's atom first); contacts within 1.17 times their covalent radii and 0.7 Å of both atoms' shortest: Mg–O 3.0 per nm² at 2.08–2.12 Å", "structure": {"cell_A": [[0.0, 6.466, 0.0], [-10.39, 0.0, 0.0], [0.0, 0.0, 53.76]], "symbols": "O Hg Cd O O Hg Cd O O Hg Cd O O Hg Cd O O Hg Cd O O Hg Cd O O Hg Cd O O Hg Cd O O Hg Cd O O Hg Cd O O Hg Cd O O Hg Cd O O Hg Cd O O Hg Cd O O Hg Cd O O Hg Cd O O Hg Cd O O Hg Cd O O Hg Cd O O Hg Cd O O Hg Cd O O Hg Cd O O Hg Cd O O Hg Cd O N Mg C N N Mg C N N Mg C N N Mg C N N Mg C N N Mg C N N Mg C N N Mg C N N Mg C N N Mg C N N Mg C N N Mg C N N Mg C N N Mg C N N Mg C N N Mg C N N Mg C N N Mg C N N Mg C N N Mg C N N Mg C N N Mg C N N Mg C N N Mg C N N Mg C N N Mg C N N Mg C N N Mg C N", "substrate_atoms": 96, "positions_from_the_learned_potential_A": [[-5.19, 3.6, 7.13], [-5.19, 5.49, 7.66], [-6.93, 2.37, 7.76], [-5.2, 0.92, 8.21], [-6.93, 2.71, 10.01], [-6.93, 4.57, 10.62], [-5.2, 1.33, 10.54], [-6.93, 6.44, 11.22], [-5.19, 1.89, 12.78], [-5.19, 3.76, 13.47], [-6.93, 0.53, 13.47], [-5.19, 5.63, 14.16], [-6.93, 1.14, 15.7], [-6.93, 3.01, 16.38], [-5.19, 6.24, 16.38], [-6.93, 4.88, 17.07], [-5.19, 0.39, 18.61], [-5.19, 2.26, 19.3], [-6.93, 5.49, 19.3], [-5.19, 4.12, 19.98], [-6.93, 6.1, 21.53], [-6.93, 1.5, 22.21], [-5.19, 4.74, 22.21], [-6.93, 3.37, 22.9], [-5.18, 5.32, 24.48], [-5.18, 0.69, 25.18], [-6.89, 3.92, 25.12], [-5.18, 2.53, 25.89], [-6.92, 4.38, 27.41], [-7.01, 6.28, 27.97], [-5.23, 2.97, 28.13], [-7.11, 1.68, 28.64], [-1.73, 3.6, 7.13], [-1.73, 5.49, 7.66], [-3.46, 2.37, 7.76], [-1.73, 0.92, 8.21], [-3.46, 2.71, 10.01], [-3.46, 4.57, 10.62], [-1.73, 1.33, 10.54], [-3.46, 6.44, 11.22], [-1.73, 1.89, 12.78], [-1.73, 3.76, 13.47], [-3.46, 0.53, 13.47], [-1.73, 5.63, 14.16], [-3.46, 1.14, 15.7], [-3.46, 3.01, 16.38], [-1.73, 6.24, 16.38], [-3.46, 4.88, 17.07], [-1.73, 0.39, 18.61], [-1.73, 2.26, 19.3], [-3.46, 5.49, 19.3], [-1.73, 4.12, 19.98], [-3.46, 6.1, 21.53], [-3.46, 1.5, 22.21], [-1.73, 4.74, 22.21], [-3.46, 3.37, 22.9], [-1.77, 5.3, 24.47], [-1.77, 0.7, 25.09], [-3.49, 3.94, 25.17], [-1.79, 2.57, 25.71], [-3.5, 4.42, 27.56], [-3.43, 6.31, 28.15], [-1.69, 3.03, 27.95], [-3.34, 1.71, 28.85], [-8.66, 3.6, 7.13], [-8.66, 5.49, 7.66], [-0.0, 2.37, 7.76], [-8.66, 0.92, 8.21], [-10.39, 2.71, 10.01], [-10.39, 4.57, 10.62], [-8.66, 1.33, 10.54], [-0.0, 6.44, 11.22], [-8.66, 1.89, 12.78], [-8.66, 3.76, 13.47], [0.0, 0.53, 13.47], [-8.66, 5.63, 14.16], [0.0, 1.14, 15.7], [0.0, 3.01, 16.38], [-8.66, 6.24, 16.38], [0.0, 4.88, 17.07], [-8.66, 0.39, 18.61], [-8.66, 2.26, 19.3], [0.0, 5.49, 19.3], [-8.66, 4.12, 19.98], [0.0, 6.1, 21.53], [0.0, 1.5, 22.21], [-8.66, 4.74, 22.21], [0.0, 3.37, 22.9], [-8.64, 5.27, 24.45], [-8.64, 0.68, 25.01], [-0.02, 3.92, 25.08], [-8.63, 2.56, 25.58], [-10.39, 4.4, 27.32], [-10.36, 6.3, 27.82], [-8.68, 3.0, 27.78], [-10.35, 1.71, 28.34], [-5.41, 6.37, 46.63], [-4.06, 4.75, 46.26], [-6.6, 6.36, 46.38], [-7.8, 6.36, 46.08], [-4.21, 4.74, 44.12], [-2.78, 6.36, 43.82], [-5.37, 1.52, 43.76], [-6.54, 1.53, 43.39], [-3.11, 6.32, 41.66], [-6.83, 1.58, 41.2], [-4.24, 6.43, 41.2], [-5.37, 0.07, 40.74], [-7.24, 4.7, 39.07], [-5.77, 6.43, 38.61], [-3.17, 4.81, 38.61], [-4.3, 1.69, 38.15], [-6.17, 6.32, 36.48], [-4.7, 1.58, 36.02], [-7.3, 6.43, 36.02], [-3.24, 0.07, 35.56], [-5.02, 4.86, 33.85], [-3.56, 0.04, 33.43], [-6.18, 1.65, 33.4], [-7.32, 1.67, 32.98], [-3.76, 6.42, 31.26], [-7.49, 1.64, 30.68], [-4.95, 6.41, 30.96], [-6.13, 6.41, 30.68], [-0.22, 6.37, 46.63], [-9.25, 4.75, 46.26], [-1.4, 6.36, 46.38], [-2.61, 6.36, 46.08], [-9.41, 4.74, 44.12], [-7.97, 6.36, 43.82], [-0.18, 1.52, 43.76], [-1.35, 1.53, 43.39], [-8.3, 6.32, 41.66], [-1.64, 1.58, 41.2], [-9.43, 6.43, 41.2], [-0.17, 0.07, 40.74], [-2.04, 4.7, 39.07], [-0.57, 6.43, 38.61], [-8.37, 4.81, 38.61], [-9.5, 1.69, 38.15], [-0.98, 6.32, 36.48], [-9.9, 1.58, 36.02], [-2.11, 6.43, 36.02], [-8.43, 0.07, 35.56], [-10.15, 4.86, 33.82], [-8.74, 0.05, 33.37], [-0.97, 1.64, 33.42], [-2.13, 1.65, 33.06], [-8.95, 0.01, 31.1], [-2.43, 1.63, 30.77], [-10.17, 0.01, 30.87], [-0.97, 0.0, 30.67], [-5.41, 3.13, 46.63], [-4.06, 1.51, 46.26], [-6.6, 3.13, 46.38], [-7.8, 3.13, 46.08], [-4.21, 1.51, 44.12], [-2.78, 3.13, 43.82], [-5.37, 4.75, 43.76], [-6.54, 4.76, 43.39], [-3.11, 3.08, 41.66], [-6.83, 4.81, 41.2], [-4.24, 3.19, 41.2], [-5.37, 3.3, 40.74], [-7.24, 1.47, 39.07], [-5.77, 3.2, 38.61], [-3.17, 1.58, 38.61], [-4.3, 4.92, 38.15], [-6.17, 3.08, 36.48], [-4.7, 4.81, 36.02], [-7.3, 3.19, 36.02], [-3.24, 3.3, 35.56], [-5.03, 1.62, 33.83], [-3.56, 3.24, 33.44], [-6.18, 4.86, 33.47], [-7.34, 4.86, 33.1], [-3.75, 3.31, 31.3], [-7.53, 4.87, 31.0], [-4.92, 3.34, 30.94], [-6.08, 3.37, 30.55], [-0.22, 3.13, 46.63], [-9.25, 1.51, 46.26], [-1.4, 3.13, 46.38], [-2.61, 3.13, 46.08], [-9.41, 1.51, 44.12], [-7.97, 3.13, 43.82], [-0.18, 4.75, 43.76], [-1.35, 4.76, 43.39], [-8.3, 3.08, 41.66], [-1.64, 4.81, 41.2], [-9.43, 3.19, 41.2], [-0.17, 3.3, 40.74], [-2.04, 1.47, 39.07], [-0.57, 3.2, 38.61], [-8.37, 1.58, 38.61], [-9.5, 4.92, 38.15], [-0.98, 3.08, 36.48], [-9.9, 4.81, 36.02], [-2.11, 3.19, 36.02], [-8.43, 3.3, 35.56], [-10.19, 1.63, 33.8], [-8.76, 3.24, 33.39], [-0.94, 4.87, 33.5], [-2.12, 4.88, 33.19], [-8.98, 3.28, 30.98], [-2.29, 4.87, 31.09], [-10.19, 3.29, 30.73], [-1.0, 3.32, 30.52]], "relaxed_positions_A": [[-5.19, 3.6, 7.13], [-5.19, 5.49, 7.66], [-6.93, 2.37, 7.76], [-5.2, 0.92, 8.21], [-6.93, 2.71, 10.01], [-6.93, 4.57, 10.62], [-5.2, 1.33, 10.54], [-6.93, 6.44, 11.22], [-5.19, 1.89, 12.78], [-5.19, 3.76, 13.47], [-6.93, 0.53, 13.47], [-5.19, 5.63, 14.16], [-6.93, 1.14, 15.7], [-6.93, 3.01, 16.38], [-5.19, 6.24, 16.38], [-6.93, 4.88, 17.07], [-5.19, 0.39, 18.61], [-5.19, 2.26, 19.3], [-6.93, 5.49, 19.3], [-5.19, 4.12, 19.98], [-6.93, 6.1, 21.53], [-6.93, 1.5, 22.21], [-5.19, 4.74, 22.21], [-6.93, 3.37, 22.9], [-5.18, 5.32, 24.48], [-5.18, 0.7, 25.18], [-6.89, 3.93, 25.11], [-5.18, 2.54, 25.89], [-6.92, 4.41, 27.41], [-7.01, 6.3, 27.97], [-5.23, 2.99, 28.13], [-7.11, 1.7, 28.64], [-1.73, 3.6, 7.13], [-1.73, 5.49, 7.66], [-3.46, 2.37, 7.76], [-1.73, 0.92, 8.21], [-3.46, 2.71, 10.01], [-3.46, 4.57, 10.62], [-1.73, 1.33, 10.54], [-3.46, 6.44, 11.22], [-1.73, 1.89, 12.78], [-1.73, 3.76, 13.47], [-3.46, 0.53, 13.47], [-1.73, 5.63, 14.16], [-3.46, 1.14, 15.7], [-3.46, 3.01, 16.38], [-1.73, 6.24, 16.38], [-3.46, 4.88, 17.07], [-1.73, 0.39, 18.61], [-1.73, 2.26, 19.3], [-3.46, 5.49, 19.3], [-1.73, 4.12, 19.98], [-3.46, 6.1, 21.53], [-3.46, 1.5, 22.21], [-1.73, 4.74, 22.21], [-3.46, 3.37, 22.9], [-1.77, 5.31, 24.46], [-1.78, 0.72, 25.08], [-3.49, 3.95, 25.16], [-1.8, 2.58, 25.71], [-3.5, 4.44, 27.55], [-3.42, 6.34, 28.14], [-1.7, 3.06, 27.95], [-3.32, 1.74, 28.84], [-8.66, 3.6, 7.13], [-8.66, 5.49, 7.66], [-0.0, 2.37, 7.76], [-8.66, 0.92, 8.21], [-10.39, 2.71, 10.01], [-10.39, 4.57, 10.62], [-8.66, 1.33, 10.54], [-0.0, 6.44, 11.22], [-8.66, 1.89, 12.78], [-8.66, 3.76, 13.47], [0.0, 0.53, 13.47], [-8.66, 5.63, 14.16], [0.0, 1.14, 15.7], [0.0, 3.01, 16.38], [-8.66, 6.24, 16.38], [0.0, 4.88, 17.07], [-8.66, 0.39, 18.61], [-8.66, 2.26, 19.3], [0.0, 5.49, 19.3], [-8.66, 4.12, 19.98], [0.0, 6.1, 21.53], [0.0, 1.5, 22.21], [-8.66, 4.74, 22.21], [0.0, 3.37, 22.9], [-8.65, 5.27, 24.45], [-8.64, 0.69, 25.01], [-0.02, 3.93, 25.08], [-8.62, 2.57, 25.58], [-10.39, 4.4, 27.32], [-10.37, 6.32, 27.79], [-8.68, 3.03, 27.79], [-10.36, 1.73, 28.28], [-5.44, 6.37, 46.63], [-4.09, 4.75, 46.27], [-6.62, 6.37, 46.38], [-7.83, 6.37, 46.08], [-4.24, 4.74, 44.12], [-2.81, 6.37, 43.82], [-5.4, 1.52, 43.76], [-6.57, 1.53, 43.4], [-3.14, 6.32, 41.66], [-6.86, 1.58, 41.2], [-4.27, 6.43, 41.2], [-5.39, 0.07, 40.74], [-7.27, 4.7, 39.07], [-5.8, 6.43, 38.61], [-3.2, 4.81, 38.61], [-4.33, 1.69, 38.15], [-6.2, 6.32, 36.48], [-4.73, 1.58, 36.02], [-7.33, 6.43, 36.02], [-3.26, 0.07, 35.56], [-5.02, 4.87, 33.85], [-3.57, 0.04, 33.43], [-6.18, 1.65, 33.4], [-7.33, 1.68, 32.97], [-3.74, 6.43, 31.25], [-7.47, 1.65, 30.68], [-4.94, 6.42, 30.94], [-6.12, 6.42, 30.66], [-0.25, 6.37, 46.63], [-9.28, 4.75, 46.27], [-1.43, 6.37, 46.38], [-2.63, 6.37, 46.08], [-9.43, 4.74, 44.12], [-8.0, 6.37, 43.82], [-0.21, 1.52, 43.76], [-1.37, 1.53, 43.4], [-8.33, 6.32, 41.66], [-1.67, 1.58, 41.2], [-9.46, 6.43, 41.2], [-0.2, 0.07, 40.74], [-2.07, 4.7, 39.07], [-0.6, 6.43, 38.61], [-8.4, 4.81, 38.61], [-9.52, 1.69, 38.15], [-1.01, 6.32, 36.48], [-9.92, 1.58, 36.02], [-2.14, 6.43, 36.02], [-8.46, 0.07, 35.56], [-10.15, 4.87, 33.81], [-8.75, 0.05, 33.38], [-0.97, 1.64, 33.41], [-2.14, 1.65, 33.05], [-8.94, 0.01, 31.08], [-2.42, 1.65, 30.76], [-10.16, 0.01, 30.85], [-0.96, 0.01, 30.63], [-5.44, 3.14, 46.63], [-4.09, 1.52, 46.27], [-6.62, 3.13, 46.38], [-7.83, 3.13, 46.08], [-4.24, 1.51, 44.12], [-2.81, 3.13, 43.82], [-5.4, 4.75, 43.76], [-6.57, 4.76, 43.4], [-3.14, 3.09, 41.66], [-6.86, 4.81, 41.2], [-4.27, 3.19, 41.2], [-5.39, 3.31, 40.74], [-7.27, 1.47, 39.07], [-5.8, 3.2, 38.61], [-3.2, 1.58, 38.61], [-4.33, 4.92, 38.15], [-6.2, 3.09, 36.48], [-4.73, 4.81, 36.02], [-7.33, 3.19, 36.02], [-3.26, 3.31, 35.56], [-5.03, 1.63, 33.82], [-3.56, 3.24, 33.45], [-6.18, 4.86, 33.47], [-7.35, 4.86, 33.1], [-3.74, 3.32, 31.3], [-7.51, 4.87, 31.0], [-4.91, 3.35, 30.93], [-6.06, 3.37, 30.53], [-0.25, 3.14, 46.63], [-9.28, 1.52, 46.27], [-1.43, 3.13, 46.38], [-2.63, 3.13, 46.08], [-9.43, 1.51, 44.12], [-8.0, 3.13, 43.82], [-0.21, 4.75, 43.76], [-1.37, 4.76, 43.4], [-8.33, 3.09, 41.66], [-1.67, 4.81, 41.2], [-9.46, 3.19, 41.2], [-0.2, 3.31, 40.74], [-2.07, 1.47, 39.07], [-0.6, 3.2, 38.61], [-8.4, 1.58, 38.61], [-9.52, 4.92, 38.15], [-1.01, 3.09, 36.48], [-9.92, 4.81, 36.02], [-2.14, 3.19, 36.02], [-8.46, 3.31, 35.56], [-10.19, 1.64, 33.79], [-8.76, 3.24, 33.39], [-0.95, 4.87, 33.5], [-2.13, 4.88, 33.2], [-8.97, 3.29, 30.97], [-2.27, 4.88, 31.1], [-10.18, 3.3, 30.72], [-0.99, 3.32, 30.5]], "largest_force_eV_per_A": 0.077}, "run_times": ["structure search with the learned potential PET-MAD and D3 (208 atoms): 775 s on 16 vCPUs (AMD EPYC).", "r²SCAN+rVV10 potentials and edges of a bulk crystal in our DFT code, 2 runs (4 atoms): 4 s each on 16 vCPUs (AMD EPYC).", "HSE06 band edges of a bulk crystal in our DFT code, 2 runs (4 atoms): 6 s each on 16 vCPUs (AMD EPYC).", "r²SCAN+rVV10 relaxation of a slab in our DFT code, 3 runs (96 to 208 atoms): 92 to 707 s each on 16 vCPUs (AMD EPYC, Intel Xeon).", "r²SCAN+rVV10 single point of a slab in our DFT code, 3 runs (96 to 208 atoms): 34 to 228 s each on 16 vCPUs (AMD EPYC)."]}